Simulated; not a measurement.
{"property": "nucleation of a metal on a surface: a small cluster, flat against heaped", "metal": "Ru", "atoms": 2, "substrate": "Ta(110)", "series": ["Ru clusters on Ta(110), by the number of atoms", "Clusters of 2 atoms on Ta(110), by the metal", "Clusters of 2 Ru atoms, by the substrate"], "slab": "The slab was cut from the bulk crystal, and its lowest 48 atoms are held. Its cell has 96 atoms.", "method": "Plane-wave PAW DFT, with a dipole correction, a 3×3 k-mesh and 0.15 eV of Gaussian smearing, from which the energies are extrapolated to none. r²SCAN+rVV10 (cutoff 450 eV) chose the structures. RPBE (420 eV) and PBEsol (420 eV) relaxed those again wherever they give a value, with no wider search. Each of these has its own lattice constant. In the DFT code each final energy had a search for lower electronic states with collinear spins, which doesn't try every magnetic order. There is no spin–orbit, zero-point or thermal term, and no vibrations were calculated. The free atom is in each method's lowest state, which needn't be the real atom's.", "search": "The learned potentials PET-MAD-S v1.6.0 and PET-OMat-S v1.0.0 (with D3) relaxed 200 random, grown and altered starts, and any that split or came within 4.3 Å of its periodic image was dropped. r²SCAN+rVV10 at 450 eV on a 2×2 k-mesh shifted off Γ began to relax 7 of their low structures, and went on with 3, of which 1 had the full settings. A potential also chose some of the relaxations' steps, but every structure here ends on DFT's own forces (at most 0.06 eV/Å, or 0.08 in the other relaxed methods).", "definitions": "A cluster is heaped if an atom sits on top of others, or stands over 1.2 Å above one and clearly further from the slab, so an upright one counts. Any other is called flat, and can be tilted, puckered or even three-dimensional. Either may be a saddle. One under which a bond of the slab has parted counts apart, as reacted. Reactions, alloying and defects weren't searched for. But for their difference, the energies are of the lower of flat and heaped, and a positive binding is a gain.", "known_errors": "This method missed our own marks against measurements. In r²SCAN+rVV10, dimers' binding on metals had a median error of 47% (0.09 eV; always guessing the measured median gives 34%), too strong in 6 of 14, with the right sign in 10 of 11 changes over 0.1 eV. Lone atoms' binding, nearly all on metals, had a median error of 26% (0.53 eV; always guessing the measured median gives 15%), too strong in 21 of 26, with the right sign in 48 of 62 changes over 0.1 eV. Whether the flat cluster of six is the lower gave the observed wetting in 50 of 59 pairs, and wrongly said 'wets' in 9 and 'does not wet' in 0, while guessing that metals alone are wetted gets 50. No nitride, silica or passivated face was among these. A search of twice the effort from another seed, on 25 random pairs of this sort, ended over 0.1 eV lower for 8 of 129 structures and as much higher for 1 (by at most 1.2 eV, or 11% of that one's binding against free atoms). It found 6 forms that the first hadn't, and missed 3. With a denser mesh (and a metal one layer thicker) or a wider sheet, the binding per atom of 12 clusters of four against free atoms moved by at most 0.09 eV (2%). Heaped less flat moved by at most 0.11 eV (10% of its mean size), but for one case whose new search missed the lowest heap, by 2.0 eV.", "energies_eV": {"binding per atom, against lone adatoms": {"r²SCAN+rVV10": -0.13, "RPBE": -0.14, "PBEsol": -0.1}, "binding of the last atom, against a lone adatom": {"r²SCAN+rVV10": -0.26, "RPBE": -0.28, "PBEsol": -0.2}, "energy per atom over the bulk metal": {"r²SCAN+rVV10": -0.11, "RPBE": -0.29, "PBEsol": 0.14}, "binding per atom, against free atoms": {"r²SCAN+rVV10": 6.78, "RPBE": 6.27, "PBEsol": 7.63}}, "agreement_on_the_sign": {"binding per atom, against lone adatoms": "all 3 methods agree"}, "forms_not_found": {"heaped": "Of the heaped structures that r²SCAN+rVV10 followed, 2 became flat."}, "structures_in_r²SCAN+rVV10": {"surface_cell_ang": [[11.41, -8.07], [7.61, 10.76]], "flat": {"shape": "a line", "raised_atoms": 0, "distances_between_neighbours_ang": [3.18], "each_atom's_nearest_in_the_slab_ang": ["Ta 2.41, Ta 2.42, Ta 2.71", "Ta 2.41, Ta 2.42, Ta 2.70"], "heights_over_the_clean_slab's_highest_atom_but_H_ang": [1.73, 1.73], "largest_move_of_a_slab_atom_but_H_ang": 0.13, "bader_charge_e": -1.83, "atoms'_Hirshfeld_moments_muB": [0.0, 0.0], "moment_of_the_cell_muB": 0.0, "work_function_eV": 4.7, "binding_within_the_cluster_lifted_off_and_frozen_eV": 1.09, "binding_of_that_frozen_cluster_to_the_slab_eV": 12.47, "distance_to_its_periodic_image_ang": 11.5, "atoms_from_its_middle_ang": ["Ru 1.59 -0.04 0.00", "Ru -1.59 0.04 0.00"], "nearest_slab_atoms_ang": ["Ta -0.46 1.35 -1.69", "Ta 0.46 -1.35 -1.69", "Ta 2.42 1.38 -1.77", "Ta -2.41 -1.38 -1.77", "Ta -3.34 1.34 -1.60", "Ta 3.34 -1.34 -1.60"]}}, "lone_adatom": {"binding_against_the_free_atom_eV": {"r²SCAN+rVV10": 6.91, "RPBE": 6.41, "PBEsol": 7.73}, "in_r²SCAN+rVV10": {"each_atom's_nearest_in_the_slab_ang": ["Ta 2.41, Ta 2.41"], "heights_over_the_clean_slab's_highest_atom_but_H_ang": [1.69], "largest_move_of_a_slab_atom_but_H_ang": 0.11, "bader_charge_e": -1.0, "atoms'_Hirshfeld_moments_muB": [0.0], "moment_of_the_cell_muB": 0.0, "work_function_eV": 4.81}}, "free_atom's_unpaired_electrons": {"r²SCAN+rVV10": 4.0, "RPBE": 4.0, "PBEsol": 4.0}, "bulk_metal_cohesive_energy_eV": {"r²SCAN+rVV10": 6.67, "RPBE": 5.98, "PBEsol": 7.77}, "clean_slab_in_r²SCAN+rVV10": {"work_function_eV": 4.99}, "run_times": ["search for a cluster's structures on the learned potential PET-MAD-S v1.6.0, 2 runs (97 to 98 atoms): 98 to 290 s each on 8 vCPUs (AMD EPYC, Intel Xeon).", "search for a cluster's structures on the learned potential PET-OMat-S v1.0.0, 2 runs (97 to 98 atoms): 117 to 317 s each on 8 vCPUs (AMD EPYC).", "r²SCAN+rVV10 points of a first look at a cluster (first steps chosen on PET-MAD-S v1.6.0, corrected to them), in the DFT code, 4 runs (97 to 98 atoms): 469 to 618 s each on 32 vCPUs (AMD EPYC).", "r²SCAN+rVV10 points of a first look at a cluster (first steps chosen on PET-OMat-S v1.0.0, corrected to them), in the DFT code, 5 runs (97 to 98 atoms): 558 to 882 s each on 32 vCPUs (AMD EPYC).", "r²SCAN+rVV10 points that relax a cluster (first steps chosen on PET-OMat-S v1.0.0, corrected to them), in the DFT code, 2 runs (98 atoms): 2,914 to 3,019 s each on 32 vCPUs (AMD EPYC, Intel Xeon).", "r²SCAN+rVV10 points that relax a cluster, with the search for lower states (first steps chosen on PET-MAD-S v1.6.0, corrected to them), in the DFT code, 2 runs (97 to 98 atoms): 1,071 to 1,567 s each on 32 vCPUs (AMD EPYC, Intel Xeon).", "RPBE points that relax a cluster, with the search for lower states (first steps chosen on PET-MAD-S v1.6.0, corrected to them), in the DFT code, 2 runs (97 to 98 atoms): 490 to 581 s each on 32 vCPUs (AMD EPYC).", "PBEsol points that relax a cluster, with the search for lower states (first steps chosen on PET-MAD-S v1.6.0, corrected to them), in the DFT code, 2 runs (97 to 98 atoms): 407 to 455 s each on 32 vCPUs (AMD EPYC).", "r²SCAN+rVV10 single points of a cluster lifted off its slab, with the search for lower states, in the DFT code (2 atoms): 417 s on 8 vCPUs (AMD EPYC).", "r²SCAN+rVV10 relaxation of a bulk metal in the DFT code, 2 runs (1 to 2 atoms): 12 s each on 8 vCPUs (AMD EPYC).", "r²SCAN+rVV10 relaxation of a clean slab (96 atoms): 1,043 s on 32 vCPUs (AMD EPYC).", "test of whether clusters break a slab's bonds, on the learned potential PET-MAD-S v1.6.0 (100 atoms): 167 s on 4 vCPUs (AMD EPYC).", "test of whether clusters break a slab's bonds, on the learned potential PET-OMat-S v1.0.0 (100 atoms): 118 s on 4 vCPUs (AMD EPYC).", "r²SCAN+rVV10 points that relax a cluster (first steps chosen on PET-MAD-S v1.6.0, corrected to them), in the DFT code (97 atoms): 291 s on 8 vCPUs (AMD EPYC).", "RPBE relaxation of a bulk metal in the DFT code, 2 runs (1 to 2 atoms): 8 to 9 s each on 8 vCPUs (AMD EPYC).", "RPBE relaxation of a clean slab, 2 runs (96 atoms): 118 to 890 s each on 16 vCPUs (AMD EPYC).", "PBEsol relaxation of a bulk metal in the DFT code, 2 runs (1 to 2 atoms): 8 s each on 8 vCPUs (AMD EPYC).", "PBEsol relaxation of a clean slab, 2 runs (96 atoms): 61 to 796 s each on 16 vCPUs (AMD EPYC).", "r²SCAN+rVV10 single point of a clean slab, with the search for lower states, in the DFT code (96 atoms): 1,718 s on 16 vCPUs (AMD EPYC).", "r²SCAN+rVV10 states of a free atom in the DFT code (1 atoms): 40 s on 8 vCPUs (AMD EPYC).", "RPBE single point of a clean slab, with the search for lower states, in the DFT code (96 atoms): 978 s on 16 vCPUs (AMD EPYC).", "RPBE states of a free atom in the DFT code (1 atoms): 16 s on 8 vCPUs (AMD EPYC).", "PBEsol single point of a clean slab, with the search for lower states, in the DFT code (96 atoms): 1,102 s on 16 vCPUs (AMD EPYC).", "PBEsol states of a free atom in the DFT code (1 atoms): 14 s on 8 vCPUs (AMD EPYC)."]}